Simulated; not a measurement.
{"title": "Electromigration barriers: the Si antisite with a vacancy in RhSi", "crystal": {"formula": "RhSi", "structure": "B20", "space group": "P2_13 (198)", "r²SCAN conventional cell's edges in Å, and its angles": [4.683, 4.683, 4.683, 90.0, 90.0, 90.0]}, "method": "Plane-wave PAW DFT in our DFT code, in a periodic cell of 128 sites, at the perfect crystal's lattice at 0 K, with no spin–orbit coupling or zero-point energy. The learned potential PET-MAD proposed the starting structures, and gives none of the values. Structures and vibrations are r²SCAN's, without spin, with 0.25 eV of Gaussian smearing and k-points about 0.24 Å⁻¹ apart. Energies are single points on an interpolated mesh that is three times as fine, extrapolated from 0.15 eV of smearing to none, each with a search for lower electronic and magnetic states at 0.34 Å⁻¹. PBEsol and RPBE take those structures, scaled to their own volumes of the crystal. The smooth cutoff's middle is 450 eV in r²SCAN and 360 eV in the others. Each energy is corrected to zero pressure, by r²SCAN's stress and bulk modulus. The vibrations of form 3, form 2, form 4, the saddle of hop 5, the saddle of hop 6, the saddle of hop 7 and the saddle of hop 9 were run separately, in 137 minutes on an H100, and aren't among its listed runs.", "lab_check": "This method missed its lab check. The main method differed from the measured values of 12 energies of vacancies' formation and migration by 12% on average; 5 elements' activation energies of self-diffusion by 3% on average; 5 elements' diffusion coefficients at high temperatures by a factor of 6.9 on average (all too low); 7 tracers' activation energies in compounds by 27% on average (5 too high); and 4 tracers' diffusion coefficients in compounds by a factor of 110 on average (all too low). Those are in Al, Co, Cu, Mo, MoSi2, Ni2Si, Ni3Al, NiAl, TiAl and W, and we found no firm value for Ru, Rh or Ir. Only the compounds' tracers were outside our limits. Compounds were taken as exactly stoichiometric, though a slight excess of one element can move their energies by more than these misses.", "our_tests": "In r²SCAN, in five or six crystals of high symmetry, cells of over twice the size moved 24 single defects' formation energies by 2% on average (0.13 eV at most), and 10 vacancies' barriers by 2% (0.08 eV). One of those cells' 9 searches for an interstitial missed its lowest form, by 0.2 eV. Denser k-points moved such energies by under 1% on average, and prefactors by up to threefold. A second search, on another potential, repeated 20 of 20 defects' barriers, and VASP's single points differed on 13 by under 1% on average (0.04 eV at most). A search can still miss a lower form or route. ", "about": "As this defect travels it carries 2 Rh atoms the other way and 1 Si atom with it. A migration barrier is the highest saddle of the lowest route found on which the defect advances without end, over the lowest form that has the same atoms, which needn't lie on that route. How much it carries depends on its number too, so the activation energy adds its formation energy, with atoms taken from or given to the bulk. That is an effective energy at 300 °C, with the chemical potentials that the bulk's single defects set at the exact composition. Rates are from classical harmonic transition-state theory, with the forms in equilibrium with each other, and are poor for barriers under about 0.15 eV. All methods use r²SCAN's vibrations of all the free atoms, in which any mode under 1.0 THz counts as that, but for a saddle's unstable one. Diffusion is that of a walk on the listed hops. A hop with no prefactor of its own takes that of r²SCAN's limiting one, and a form with no vibrations of its own takes the entropy of r²SCAN's lowest. The walk's count of parallel paths can be threefold off. The temperatures stand for a working chip, an accelerated test and the hottest step in making its wiring, at zero pressure. The current's force isn't calculated here. Lengths are in Å, volumes in Å³, charges in e and moments in μB. Bader charges are rough, and are left out where the program found their basins unstable.", "search": {"about": "The potential tried hops of near atoms of either element into an empty site, and of two in a chain where one alone fell back. The defect had to stay within about 5 Å across, with at most three further misplaced atoms or empty sites. It sought no saddle over 7 eV. r²SCAN screened the likely hops by single points, and refined the lowest routes by climbing-image elastic bands.", "on the potential": {"forms": 226, "elastic bands": 520}, "in r²SCAN": {"single points": 39, "relaxations": 8, "elastic bands": 10}}, "effective formation energy of its lowest form, eV": {"r²SCAN": 4.99, "PBEsol": 5.18, "RPBE": 4.43, "spread": "0.75 eV, or 15% of their mean size"}, "binding energy of form 1 against its parts far apart (Rh vacancy and Si on Rh's site), in eV, positive if bound": {"r²SCAN": -0.07, "PBEsol": -0.05, "RPBE": -0.05}, "supercell": [[9.3657, 9.3657, 0.0], [9.3657, 0.0, 9.3657], [9.3657, -9.3657, 0.0]], "perfect crystal, in r²SCAN": {"Si": {"mean Bader charge": 0.81, "mean Bader volume": 10.2}, "Rh": {"mean Bader charge": -0.81, "mean Bader volume": 15.41}}, "forms, with energies over each method's lowest": [{"form": 1, "energy, eV": {"r²SCAN": 0.0, "PBEsol": 0.0, "RPBE": 0.0}, "in r²SCAN": {"parts": [{"part": "Rh vacancy", "neighbours": {"Si": "1 at 2.25, 1 at 2.43, 2 at 2.47, 3 at 2.55", "Rh": "1 at 2.75, 2 at 2.76, 2 at 2.83, 1 at 2.86"}, "neighbours in the perfect cell": {"Si": "3 at 2.48, 4 at 2.53", "Rh": "6 at 2.89"}, "neighbours' mean Bader charges": {"Si": 0.82, "Rh": -0.93}}, {"part": "Si on Rh's site", "neighbours": {"Si": "1 at 2.57, 1 at 2.62, 1 at 2.65, 2 at 2.72, 1 at 2.74, 1 at 2.77", "Rh": "1 at 2.63, 3 at 2.65, 1 at 2.76, 1 at 2.84"}, "Bader charge": 0.44, "Bader volume": 12.1}], "the parts' distances from each other, from an antisite's lattice site": [4.66], "structure": {"elements, in order": "Si65Rh62", "positions": [[19.5103, 1.5625, 3.0269], [10.7808, -6.2847, 0.6557], [2.9382, 0.5133, 1.7051], [13.3346, -5.4019, 4.0834], [14.7783, 6.2934, 3.0895], [6.2797, -1.6011, 0.7336], [7.7449, -3.922, 1.6082], [8.6346, -0.7462, 3.9459], [5.4484, 1.5675, 3.1474], [6.4388, 3.0734, 0.7013], [7.771, 0.7524, 1.6121], [8.6291, 3.9521, 3.9471], [24.1651, 1.5946, 7.7718], [15.6463, -6.2983, 5.441], [7.7738, 0.735, 6.3004], [17.9658, -5.4083, 8.6218], [14.7727, -3.0922, 3.0873], [15.6595, -1.5841, 0.7453], [7.7551, 5.4032, 1.6215], [17.9643, -0.7488, 3.9378], [10.1137, -3.0753, 3.0797], [10.9606, -1.5726, 0.7262], [12.3713, -3.7628, 1.5969], [13.3193, -0.7312, 3.9498], [19.4795, 6.2862, 7.7687], [10.9742, -1.6035, 5.4283], [12.4457, -3.9355, 6.2937], [13.3143, -0.706, 8.6521], [10.1119, 1.5962, 3.085], [10.9842, 3.0847, 0.7334], [12.4531, 0.75, 1.5979], [13.31, 3.9343, 3.9335], [10.0923, 1.6, 7.764], [10.9524, 3.0694, 5.4129], [12.4475, 0.7276, 6.2619], [13.3016, 4.0203, 8.444], [10.1164, 6.2548, 3.0763], [10.9974, 7.7799, 0.7463], [12.4198, 5.4345, 1.5989], [13.3102, 8.6536, 3.9015], [19.4591, -3.0677, 7.7527], [20.3375, -1.587, 5.4423], [12.4298, 5.4414, 6.2553], [22.687, -0.7183, 8.6087], [14.7835, -3.0678, 7.7839], [15.66, -1.5944, 5.436], [17.1281, -3.9464, 6.2914], [17.9864, -0.7369, 8.6355], [14.7901, 1.6011, 3.0755], [15.6427, 3.0847, 0.7452], [17.1383, 0.7257, 1.6366], [17.9804, 3.9336, 3.9468], [14.7889, 1.6176, 7.7742], [15.6548, 3.0721, 5.4056], [17.1349, 0.7292, 6.2748], [18.0108, 3.9458, 8.6064], [14.792, 6.2833, 7.7563], [15.6524, 7.7544, 5.4212], [17.1424, 5.4097, 6.2715], [17.9993, 8.6068, 8.6462], [19.4866, 1.6036, 7.76], [20.3438, 3.0445, 5.3908], [21.7996, 0.7059, 6.258], [22.6705, 3.9433, 8.627], [13.3498, -6.351, 1.6068], [12.4246, -7.7767, 3.8829], [11.2293, -5.4384, 2.8958], [10.0692, -8.699, 0.7697], [8.6458, -1.6156, 1.6194], [7.737, -3.0533, 3.9735], [6.3178, -0.712, 3.0261], [5.3874, -3.9468, 0.7233], [8.6612, 3.0792, 1.647], [7.7503, 1.6408, 3.9749], [15.5406, -5.4523, 3.03], [5.3246, 0.8725, 0.7934], [18.0038, -6.3006, 6.3046], [17.1303, -7.7435, 8.6769], [15.6561, -5.4172, 7.7609], [14.7814, -8.6639, 5.4145], [18.1292, -1.6465, 1.7157], [17.0836, -3.1064, 3.9439], [15.6728, -0.7401, 3.0552], [14.6096, -4.1775, 0.7212], [13.3641, -1.6076, 1.6047], [12.4414, -3.0466, 3.9747], [11.0007, -0.7243, 3.0572], [10.0758, -3.9342, 0.7349], [13.3349, -1.6097, 6.3102], [12.4218, -3.0495, 8.634], [11.031, -0.6499, 7.7508], [10.0971, -4.0215, 5.329], [13.3225, 3.0701, 1.6156], [12.4315, 1.6128, 3.9531], [11.0092, 3.9696, 3.0725], [10.0963, 0.7344, 0.7313], [13.3177, 3.0132, 6.2993], [12.4129, 1.7654, 8.8613], [20.3291, -5.4131, 7.7274], [10.0758, 0.7086, 5.3993], [3.9386, -1.6339, 1.6392], [12.3443, 6.4234, 3.9673], [10.081, 5.3783, 0.6918], [22.7121, -1.6164, 6.3166], [21.7967, -3.0389, 8.6176], [20.3333, -0.7022, 7.7403], [19.4532, -3.9578, 5.409], [17.9898, -1.6084, 6.3053], [17.1106, -3.064, 8.6378], [15.6435, -0.6901, 7.8003], [14.7874, -3.942, 5.4499], [8.6398, -6.281, 1.6616], [17.0937, 1.6269, 3.9581], [15.6609, 3.9703, 3.0597], [14.7823, 0.7284, 0.7271], [18.0461, 3.0198, 6.2923], [17.1403, 1.6069, 8.6343], [15.6995, 3.9691, 7.7033], [14.7821, 0.7156, 5.4047], [8.6787, -1.6648, 6.3387], [17.0466, 6.3148, 8.7331], [25.0576, -0.7187, 7.7453], [14.7227, 5.3882, 5.3761], [13.3101, -6.3445, 6.2972], [21.7947, 1.6146, 8.6379], [20.3637, 3.9659, 7.7213], [19.4584, 0.6411, 5.2701]]}}}, {"form": 2, "energy, eV": {"r²SCAN": 0.1, "PBEsol": 0.08, "RPBE": 0.09}, "in r²SCAN": {"parts": ["Rh vacancy", "Si on Rh's site"], "the parts' distances from each other, from an antisite's lattice site": [4.11], "its vibrations' entropy over form 1's, with thermal expansion, in k": -0.1, "its share of these defects at 300 °C": 0.08}}, {"form": 3, "energy, eV": {"r²SCAN": 0.11, "PBEsol": 0.1, "RPBE": 0.09}, "in r²SCAN": {"parts": ["Rh vacancy", "Si on Rh's site"], "the parts' distances from each other, from an antisite's lattice site": [4.66], "its vibrations' entropy over form 1's, with thermal expansion, in k": 0.0, "its share of these defects at 300 °C": 0.09}}, {"form": 4, "energy, eV": {"r²SCAN": 0.11, "PBEsol": 0.1, "RPBE": 0.11}, "in r²SCAN": {"parts": ["Rh vacancy", "Si on Rh's site"], "the parts' distances from each other, from an antisite's lattice site": [4.68], "its vibrations' entropy over form 1's, with thermal expansion, in k": 0.1, "its share of these defects at 300 °C": 0.08}}, {"form": 5, "energy, eV": {"r²SCAN": 0.21, "PBEsol": 0.2, "RPBE": 0.19}, "in r²SCAN": {"parts": ["Rh vacancy", "Si on Rh's site"], "the parts' distances from each other, from an antisite's lattice site": [4.11]}}, {"form": 6, "energy, eV": {"r²SCAN": 0.27, "PBEsol": 0.24, "RPBE": 0.24}, "in r²SCAN": {"parts": ["Rh vacancy", "Si on Rh's site"], "the parts' distances from each other, from an antisite's lattice site": [4.68]}}, {"form": 7, "energy, eV": {"r²SCAN": 0.38, "PBEsol": 0.36, "RPBE": 0.34}, "in r²SCAN": {"parts": ["Rh vacancy", "Si on Rh's site"], "the parts' distances from each other, from an antisite's lattice site": [2.89]}}, {"form": 8, "energy, eV": {"r²SCAN": 0.38, "PBEsol": 0.33, "RPBE": 0.33}, "in r²SCAN": {"parts": ["Rh vacancy", "Si on Rh's site"], "the parts' distances from each other, from an antisite's lattice site": [2.89]}}], "hops, with energies likewise": [{"hop": 1, "from form": 8, "to form": 7, "moves": ["Si goes 2.69 Å, from Rh's site to Rh's site"], "saddle, eV": {"r²SCAN": 0.7, "PBEsol": 0.73, "RPBE": 0.63}}, {"hop": 2, "from form": 6, "to form": 4, "moves": ["Si goes 2.32 Å along about ⟨201⟩, from Si's site to Rh's site", "Si goes 2.17 Å along about ⟨20-1⟩, from Rh's site to Si's site"], "saddle, eV": {"r²SCAN": 1.04, "PBEsol": 0.98, "RPBE": 0.88}}, {"hop": 3, "from form": 2, "to form": 5, "moves": ["Si goes 2.48 Å, from Rh's site to Si's site", "Si goes 2.45 Å, from Si's site to Rh's site"], "saddle, eV": {"r²SCAN": 1.52, "PBEsol": 1.41, "RPBE": 1.3}}, {"hop": 4, "from form": 4, "to form": 2, "moves": ["Rh goes 2.74 Å along about ⟨112⟩, from Rh's site to Rh's site"], "saddle, eV": {"r²SCAN": 2.48, "PBEsol": 2.55, "RPBE": 2.25}}, {"hop": 5, "from form": 5, "to form": 1, "moves": ["Rh goes 2.74 Å, from Rh's site to Rh's site"], "saddle, eV": {"r²SCAN": 2.71, "PBEsol": 2.78, "RPBE": 2.46}, "r²SCAN Vineyard prefactor from form 1, THz": 31.0}, {"hop": 6, "from form": 3, "to form": 3, "moves": ["Rh goes 2.72 Å along about ⟨121⟩, from Rh's site to Rh's site"], "saddle, eV": {"r²SCAN": 2.71, "PBEsol": 2.79, "RPBE": 2.45}, "r²SCAN Vineyard prefactor from form 1, THz": 20.0}, {"hop": 7, "from form": 1, "to form": 3, "moves": ["Si goes 2.81 Å, from Si's site to Si's site", "Si goes 2.56 Å, from Rh's site to Si's site", "Si goes 2.44 Å, from Si's site to Rh's site"], "saddle, eV": {"r²SCAN": 2.7, "PBEsol": 3.03, "RPBE": 2.58}, "r²SCAN Vineyard prefactor from form 1, THz": 4.8}, {"hop": 8, "from form": 7, "to form": 1, "moves": ["Rh goes 2.72 Å, from Rh's site to Rh's site"], "saddle, eV": {"r²SCAN": 2.75, "PBEsol": 2.81, "RPBE": 2.49}, "r²SCAN Vineyard prefactor from form 1, THz": 20.0}, {"hop": 9, "from form": 5, "to form": 8, "moves": ["Rh goes 2.67 Å along about ⟨21-1⟩, from Rh's site to Rh's site"], "saddle, eV": {"r²SCAN": 2.72, "PBEsol": 2.72, "RPBE": 2.42}, "r²SCAN Vineyard prefactor from form 1, THz": 4.9}, {"hop": 10, "from form": 3, "to form": 6, "moves": ["Rh goes 2.68 Å, from Rh's site to Rh's site"], "saddle, eV": {"r²SCAN": 2.78, "PBEsol": 2.8, "RPBE": 2.5}, "r²SCAN Vineyard prefactor from form 1, THz": 43.0}], "directions": {"in any direction": {"the hops in one period of r²SCAN's route, each in some orientation and sense": [8, 5, 9, 1, 8, 5, 9, 1], "limiting hop": {"r²SCAN": 8, "PBEsol": 8, "RPBE": 8}, "migration barrier, eV": {"r²SCAN": 2.75, "PBEsol": 2.81, "RPBE": 2.49, "spread": "0.32 eV, or 12% of their mean size"}, "activation energy, with its formation, eV": {"r²SCAN": 7.74, "PBEsol": 7.99, "RPBE": 6.92, "spread": "1.07 eV, or 14% of their mean size"}, "r²SCAN migration volume": 6.0, "rates": {"r²SCAN unstable mode, i THz": 1.4, "r²SCAN Vineyard prefactor from form 1, in the fixed cell, THz": 20.0, "prefactor with thermal expansion, as used, THz": 610.0, "log10 of the passages over one such saddle each way, per second, over the number of defects in the lowest form": {"100 °C": {"r²SCAN": -22.3, "PBEsol": -23.2, "RPBE": -18.8, "spread": 4.4}, "300 °C": {"r²SCAN": -9.4, "PBEsol": -9.9, "RPBE": -7.1, "spread": 2.8}, "400 °C": {"r²SCAN": -5.8, "PBEsol": -6.2, "RPBE": -3.9, "spread": 2.3}}}, "log10 of the defect's own diffusion coefficient at 300 °C, in cm²/s": {"r²SCAN": -25.1, "PBEsol": -25.7, "RPBE": -22.8}, "limiting saddle, in r²SCAN": {"moving atoms": [{"element": "Rh", "off the straight line": 0.69, "neighbours": {"Si": "1 at 2.19, 1 at 2.35, 1 at 2.42, 1 at 2.48, 1 at 2.52", "Rh": "1 at 2.66"}, "Bader charge": -0.99, "Bader volume": 18.0}], "structure": {"elements, in order": "Si65Rh62", "positions": [[19.6365, 1.627, 3.112], [10.779, -6.2805, 0.6759], [3.0399, 0.5906, 1.6401], [13.2053, -5.3596, 4.151], [14.8795, 6.2049, 2.9818], [6.3222, -1.6173, 0.6909], [7.7778, -3.938, 1.5816], [8.6823, -0.7456, 3.9472], [5.273, 1.4018, 3.0917], [6.401, 3.0498, 0.6954], [7.7908, 0.7732, 1.5906], [8.5983, 3.9482, 3.9335], [24.1428, 1.6016, 7.7651], [15.5815, -6.316, 5.4044], [7.7479, 0.7681, 6.2822], [17.9614, -5.4138, 8.6079], [14.7464, -3.1156, 3.0675], [15.6504, -1.5693, 0.758], [7.7015, 5.3885, 1.6227], [17.9167, -0.7194, 3.9571], [10.1081, -3.0558, 3.0753], [10.9732, -1.5518, 0.7042], [12.3444, -3.7491, 1.6006], [13.3105, -0.7123, 3.9458], [19.472, 6.3006, 7.7851], [10.9719, -1.5755, 5.4372], [12.4218, -3.8973, 6.3085], [13.3178, -0.712, 8.6391], [10.0865, 1.6104, 3.0838], [10.9673, 3.0965, 0.7277], [12.4462, 0.7663, 1.5939], [13.3003, 3.9386, 3.9296], [10.084, 1.6226, 7.7798], [10.934, 3.0788, 5.4068], [12.442, 0.7524, 6.2668], [13.3094, 4.0363, 8.4589], [10.0897, 6.2304, 3.0697], [10.9872, 7.8051, 0.7629], [12.4115, 5.4313, 1.5825], [13.8399, 8.1334, 4.0201], [19.4661, -3.0629, 7.7336], [20.3216, -1.5421, 5.4079], [12.4191, 5.4225, 6.2566], [22.6698, -0.6957, 8.606], [14.7867, -3.0661, 7.7567], [15.6495, -1.5956, 5.4144], [17.111, -3.9532, 6.264], [18.0018, -0.7387, 8.6032], [14.778, 1.6044, 3.0717], [15.6431, 3.0793, 0.7309], [17.1579, 0.7349, 1.6513], [17.9953, 3.9397, 3.9462], [14.7977, 1.6272, 7.7704], [15.6494, 3.0862, 5.4127], [17.0942, 0.7658, 6.2861], [17.9947, 3.9699, 8.6135], [14.7784, 6.2927, 7.7676], [15.7639, 7.7318, 5.5174], [17.1489, 5.4231, 6.285], [17.9979, 8.6396, 8.6729], [19.4685, 1.6371, 7.7602], [20.3503, 3.0568, 5.3513], [21.7298, 0.8223, 6.1989], [22.6567, 3.9553, 8.6326], [13.3002, -6.2812, 1.6924], [11.1591, -5.4285, 2.9553], [10.0774, -8.6601, 0.7633], [8.695, -1.6327, 1.5772], [7.7749, -3.0627, 3.9624], [6.4628, -0.7478, 2.9782], [5.406, -3.9522, 0.6914], [8.6225, 3.0991, 1.6444], [7.714, 1.6575, 3.9638], [15.3446, -5.593, 3.0367], [5.393, 0.7306, 0.7025], [17.9837, -6.2895, 6.2906], [17.1126, -7.7314, 8.6713], [15.6375, -5.4166, 7.7334], [14.7237, -8.6606, 5.3834], [18.1242, -1.6312, 1.7426], [17.0357, -3.1399, 3.9101], [15.6493, -0.733, 3.0573], [14.6111, -4.1471, 0.7524], [13.3475, -1.5913, 1.6016], [12.4083, -3.0115, 3.9686], [10.9948, -0.6928, 3.0485], [10.0852, -3.9449, 0.7145], [13.3238, -1.5974, 6.3077], [12.4128, -3.0311, 8.6426], [11.0352, -0.6131, 7.7553], [10.0993, -3.9783, 5.3589], [13.3171, 3.0805, 1.6101], [12.4234, 1.6284, 3.9548], [10.9741, 3.9473, 3.0544], [10.0883, 0.751, 0.7158], [13.3153, 3.0348, 6.2986], [12.4555, 1.8102, 8.8977], [20.3254, -5.4207, 7.723], [10.0615, 0.7299, 5.4024], [3.9247, -1.6366, 1.6147], [12.3694, 6.3017, 3.9472], [21.455, 0.0792, 3.9083], [10.0606, 5.3881, 0.695], [22.7232, -1.6649, 6.3361], [21.7836, -3.0361, 8.6191], [20.342, -0.6801, 7.7129], [19.446, -3.9474, 5.3869], [17.9986, -1.6233, 6.2696], [17.1226, -3.0748, 8.6075], [15.6776, -0.7098, 7.7416], [14.7645, -3.9336, 5.4256], [8.6336, -6.289, 1.6536], [17.073, 1.6463, 3.9499], [15.6649, 3.9493, 3.0502], [14.7756, 0.7368, 0.7286], [18.0017, 3.0853, 6.3012], [17.1401, 1.6239, 8.6242], [15.6797, 3.9925, 7.7235], [14.764, 0.7316, 5.4052], [8.6924, -1.6383, 6.3659], [17.031, 6.3459, 8.7475], [25.0524, -0.6852, 7.7436], [14.7565, 5.395, 5.3682], [13.2823, -6.3398, 6.3047], [21.7796, 1.6313, 8.6418], [20.356, 3.9868, 7.7307], [19.3501, 0.7787, 5.3791]]}}}}, "for reference, copper's vacancy, calculated alike": {"migration barrier, eV": {"r²SCAN": 0.81, "PBEsol": 0.82, "RPBE": 0.69}, "activation energy, with its formation, eV": {"r²SCAN": 1.96, "PBEsol": 2.07, "RPBE": 1.68}}, "doubts": ["Some of these results are doubtful; see the notes after them."], "notes_on_the_results": {"doubts": ["The potential's search left paths untried or unsettled that might be lower."]}, "run_times": ["r²SCAN relaxation of the crystal, and its stresses in each functional, in our DFT code (8 atoms): 77 s on 16 vCPUs (AMD EPYC).", "r²SCAN relaxation in our DFT code (128 atoms): 17 s on 16 vCPUs (AMD EPYC).", "r²SCAN single point, with a search for lower electronic states, in our DFT code (128 atoms): 478 s on 16 vCPUs (AMD EPYC).", "PBEsol single point, with a search for lower electronic states, in our DFT code (128 atoms): 218 s on 16 vCPUs (AMD EPYC).", "RPBE single point, with a search for lower electronic states, in our DFT code (128 atoms): 205 s on 16 vCPUs (Intel Xeon).", "r²SCAN vibrations in our DFT code, 5 runs (127 to 128 atoms): 20 to 1,047 s each on one H200.", "search for forms and paths on a learned potential (127 atoms): 8,046 s on 16 vCPUs (AMD EPYC).", "r²SCAN single points on proposed structures in our DFT code, 7 runs (127 atoms): 14 to 20 s each on one H200.", "r²SCAN relaxation in our DFT code, 8 runs (127 atoms): 9 to 15 s each on one H200.", "r²SCAN climbing-image elastic band in our DFT code, 10 runs (127 atoms): 28 to 40 s each on one H200.", "r²SCAN single point, with a search for lower electronic states, in our DFT code, 18 runs (127 atoms): 19 to 37 s each on one H200.", "PBEsol single point, with a search for lower electronic states, in our DFT code, 18 runs (127 atoms): 12 to 25 s each on one H200.", "RPBE single point, with a search for lower electronic states, in our DFT code, 18 runs (127 atoms): 13 to 30 s each on one H200."]}